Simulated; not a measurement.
{"series": "The wires of Ag (fcc) along [111]", "what_changes": "the diameter, and with it the cross-section's shape and any surplus element", "about": "These values are gathered from the members' own records, and the series may have further members that aren't given here. A pair of members is compared in the methods that have both. The methods disagree on it if two put it in opposite orders, each by more than any stated margin, and it's otherwise too close to tell if one is within that margin. Signs are counted likewise. A percentage is null where the mean size is within the margin. Agreement between methods doesn't show that they're right.", "quantities": [{"quantity": "the ballistic conductance per area along [111], in 1/(fΩ m²)", "methods_and_checks": [{"for": ["0.47 nm, of Ag7", "0.56 nm, of Ag10", "0.77 nm, of Ag19", "0.98 nm, of Ag31"], "about": "Plane-wave DFT in VASP, for perfect, free-standing cuts through the crystal, relaxed in r²SCAN in their shortest repeat, and scaled to each other method's lattice. PBEsol+SOC has spin–orbit coupling. Sizes are nominal. The ballistic conductance counts the open channels at 300 K, and isn't a resistivity. It hasn't been checked against measurements."}, {"for": ["1.31 nm, of Ag55"], "about": "Plane-wave DFT in VASP, for perfect, free-standing cuts through the crystal, relaxed in r²SCAN in their shortest repeat, and scaled to each other method's lattice. Sizes are nominal. The ballistic conductance counts the open channels at 300 K, and isn't a resistivity. It hasn't been checked against measurements."}], "members": [{"member": "0.47 nm, of Ag7", "note": "It has moments in r²SCAN, unlike the bulk in these runs. r²SCAN tends to overestimate a metal's moments, so they may be too large or spurious. Only r²SCAN's values are of a state with spin, as the other methods' final runs have none, which is part of their spread. In r²SCAN two starts ended in different states of the spins, and this is the lowest that we found. In r²SCAN, PBEsol and RPBE the conductance changes by over half within 0.1 eV of the chemical potential, so a small error in the levels would move it much.", "r²SCAN": 0.49, "PBEsol": 0.913, "RPBE": 0.829, "PBEsol+SOC": 0.886}, {"member": "0.56 nm, of Ag10", "note": "An atom moved by 0.7 Å from the ideal cut, so this has partly rebuilt itself, and may no longer have the named faces or the crystal's packing. In r²SCAN, PBEsol and RPBE the chemical potential is over 0.05 eV from the self-consistent run's Fermi level, so that run's k-points or smearing may be too coarse, and the work function may be as far off.", "r²SCAN": 0.955, "PBEsol": 0.98, "RPBE": 0.909, "PBEsol+SOC": 0.98}, {"member": "0.77 nm, of Ag19", "note": "In r²SCAN and PBEsol the chemical potential is over 0.05 eV from the self-consistent run's Fermi level, so that run's k-points or smearing may be too coarse, and the work function may be as far off.", "r²SCAN": 0.977, "PBEsol": 1.01, "RPBE": 0.871, "PBEsol+SOC": 0.961}, {"member": "0.98 nm, of Ag31", "r²SCAN": 0.565, "PBEsol": 0.583, "RPBE": 0.471, "PBEsol+SOC": 0.586}, {"member": "1.31 nm, of Ag55", "r²SCAN": 0.48, "PBEsol": 0.5, "RPBE": 0.408}], "agreement": {"margin": 0.03, "all methods": {"on_each_member's_sign": {"agree": 5, "disagree": 0}, "on_each_pair's_order": {"agree": 7, "disagree": 1, "too_close_to_tell": 2}}, "PBEsol against r²SCAN": {"on_each_member's_sign": {"agree": 5, "disagree": 0}, "on_each_pair's_order": {"agree": 7, "disagree": 1, "too_close_to_tell": 2}, "mean_difference": 0.104, "mean_absolute_difference_as_percent_of_the_mean_size": 15.0, "mean_absolute_difference_in_changes_between_members_as_percent_of_their_mean_size": 56.4}, "RPBE against r²SCAN": {"on_each_member's_sign": {"agree": 5, "disagree": 0}, "on_each_pair's_order": {"agree": 7, "disagree": 1, "too_close_to_tell": 2}, "mean_difference": 0.0042, "mean_absolute_difference_as_percent_of_the_mean_size": 19.0, "mean_absolute_difference_in_changes_between_members_as_percent_of_their_mean_size": 64.3}, "PBEsol+SOC against r²SCAN": {"on_each_member's_sign": {"agree": 4, "disagree": 0}, "on_each_pair's_order": {"agree": 4, "disagree": 1, "too_close_to_tell": 1}, "mean_difference": 0.107, "mean_absolute_difference_as_percent_of_the_mean_size": 15.3, "mean_absolute_difference_in_changes_between_members_as_percent_of_their_mean_size": 67.0}}}, {"quantity": "the excess energy over the bulk and any surplus element, for the nominal surface, in J/m²", "methods_and_checks": [{"for": ["0.47 nm, of Ag7", "0.56 nm, of Ag10", "0.77 nm, of Ag19", "0.98 nm, of Ag31"], "about": "Plane-wave DFT in VASP, for perfect, free-standing cuts through the crystal, relaxed in r²SCAN in their shortest repeat, and scaled to each other method's lattice. PBEsol+SOC has spin–orbit coupling. Sizes are nominal. The ballistic conductance counts the open channels at 300 K, and isn't a resistivity. It hasn't been checked against measurements."}, {"for": ["1.31 nm, of Ag55"], "about": "Plane-wave DFT in VASP, for perfect, free-standing cuts through the crystal, relaxed in r²SCAN in their shortest repeat, and scaled to each other method's lattice. Sizes are nominal. The ballistic conductance counts the open channels at 300 K, and isn't a resistivity. It hasn't been checked against measurements."}], "members": [{"member": "0.47 nm, of Ag7", "note": "It has moments in r²SCAN, unlike the bulk in these runs. r²SCAN tends to overestimate a metal's moments, so they may be too large or spurious. Only r²SCAN's values are of a state with spin, as the other methods' final runs have none, which is part of their spread. In r²SCAN two starts ended in different states of the spins, and this is the lowest that we found. In r²SCAN, PBEsol and RPBE the conductance changes by over half within 0.1 eV of the chemical potential, so a small error in the levels would move it much.", "r²SCAN": 1.24, "PBEsol": 1.34, "RPBE": 0.76}, {"member": "0.56 nm, of Ag10", "note": "An atom moved by 0.7 Å from the ideal cut, so this has partly rebuilt itself, and may no longer have the named faces or the crystal's packing. In r²SCAN, PBEsol and RPBE the chemical potential is over 0.05 eV from the self-consistent run's Fermi level, so that run's k-points or smearing may be too coarse, and the work function may be as far off.", "r²SCAN": 1.12, "PBEsol": 1.22, "RPBE": 0.67}, {"member": "0.77 nm, of Ag19", "note": "In r²SCAN and PBEsol the chemical potential is over 0.05 eV from the self-consistent run's Fermi level, so that run's k-points or smearing may be too coarse, and the work function may be as far off.", "r²SCAN": 1.15, "PBEsol": 1.26, "RPBE": 0.71}, {"member": "0.98 nm, of Ag31", "r²SCAN": 1.15, "PBEsol": 1.26, "RPBE": 0.7}, {"member": "1.31 nm, of Ag55", "r²SCAN": 1.12, "PBEsol": 1.23, "RPBE": 0.68}], "agreement": {"margin": 0.03, "all methods": {"on_each_member's_sign": {"agree": 5, "disagree": 0}, "on_each_pair's_order": {"agree": 4, "disagree": 0, "too_close_to_tell": 6}}, "PBEsol against r²SCAN": {"on_each_member's_sign": {"agree": 5, "disagree": 0}, "on_each_pair's_order": {"agree": 4, "disagree": 0, "too_close_to_tell": 6}, "mean_difference": 0.106, "mean_absolute_difference_as_percent_of_the_mean_size": 9.2, "mean_absolute_difference_in_changes_between_members_as_percent_of_their_mean_size": 11.1}, "RPBE against r²SCAN": {"on_each_member's_sign": {"agree": 5, "disagree": 0}, "on_each_pair's_order": {"agree": 4, "disagree": 0, "too_close_to_tell": 6}, "mean_difference": -0.452, "mean_absolute_difference_as_percent_of_the_mean_size": 39.1, "mean_absolute_difference_in_changes_between_members_as_percent_of_their_mean_size": 33.3}}}]}